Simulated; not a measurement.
{"material": "P4/nmm ThOTe(001) on P3₁21 BaZnO₂(01-12)", "family": "junctions of semiconductors and insulators", "design": {"substrate": "BaZnO2", "film": "ThOTe", "fit": 1}, "method": "One abrupt interface between two stoichiometric slabs in vacuum, at 0 K, with the film strained to the substrate. Indices are on the axes of each space group's standard setting. Each crystal was relaxed beforehand in r²SCAN+rVV10 in VASP. The learned potential PET-MAD ranked its faces and endings, and with D3 chose the arrangement, and but for magnetic metals and some other magnets set the film's thinning and inner displacements and each slab's far face, which DFT holds as they are. r²SCAN+rVV10 in our DFT code (PAW, 480 eV, dipole correction) relaxed up to 6 Å on each side of the interface, and the same atoms of each slab alone, for up to three pairs of endings. The values are those of the pair with the highest work of separation less the cost of its two cuts, which is the potential's less what the bare slabs gain in DFT. Band edges are those of the unstrained bulk crystals in HSE06, plus any spin–orbit shift from r²SCAN in VASP, lined up by the atoms' potentials in each slab's middle, and followed to the interface along any field there.", "check_against_measurements": {"summary": "The valence offsets were compared with published measurements on 103 pairs, whatever face was measured, and the conduction offsets on 40, many of them derived from measured gaps. They were 0.91 and 0.93 eV off (root mean square). Half of the valence offsets were within 0.38 eV, but 19 missed by over 1 eV, and the worst by 3.9 eV. Sorted afterwards, those with a face that is said to be made neutral by a partly filled plane, or with a warning of a field, did no better than predicting no change, and those with a gap of over 6 eV were about 1.2 eV off. The work and the dipole are unchecked. About a fifth of the library was added after this comparison: most of its magnets, ordered alloys and semimetals, every crystal of over 24 atoms, and those with Pr, Nd or a noble gas.", "properties": {"valence offset": {"bar": "missed, with a mean error in a change of 0.92 eV, against a bar of 0.35 and 1.76 for predicting no change", "least_change_taken_as_resolved": "0.95 eV"}, "conduction offset": {"bar": "missed, with a mean error in a change of 0.70 eV, against a bar of 0.35 and 1.42 for predicting no change", "least_change_taken_as_resolved": "0.95 eV"}}}, "warnings": ["Nothing tests how far the two crystals would react in time, or whether this interface could be grown. Other faces, endings or oxygen contents can give very different values."], "caution": "Some of these results are doubtful; see the notes after them.", "substrate": {"formula": "BaZnO2", "space_group": "P3_121", "lattice_lengths_A": [5.863, 5.863, 6.701], "face": "(01-12)", "cells_in_the_ending": 1, "outer_planes_before_relaxing": "O, O at 0.3 Å, Ba₃Zn₂O at 1.2 Å, ZnO at 1.5 Å (the cut goes through a plane of O₂, and leaves it partly filled, with O)", "on_the_relaxed_bare_face": "each element's outermost atom lies at a depth of 0.0 Å for O, 0.8 Å for Ba and 1.1 Å for Zn", "hse06_gap_eV": 3.98, "r2scan_rvv10_gap_without_spin_orbit_coupling_eV": 2.82, "spin_orbit_coupling_included": true, "bare_ionisation_energy_eV": 5.97, "bare_electron_affinity_eV": 1.99}, "film": {"formula": "ThOTe", "space_group": "P4/nmm", "lattice_lengths_A": [4.131, 4.131, 7.666], "face": "(001)", "cells_in_the_ending": 1, "outer_planes_before_relaxing": "Te, Th at 1.5 Å, O₂ at 2.8 Å", "on_the_relaxed_bare_face": "each element's outermost atom lies at a depth of 0.0 Å for Te, 1.5 Å for Th and 2.8 Å for O", "note": "The lattice lengths are the unstrained crystal's, and the bare levels the strained film's.", "hse06_gap_eV": 0.54, "r2scan_rvv10_gap_without_spin_orbit_coupling_eV": 0.61, "spin_orbit_coupling_included": true, "bare_ionisation_energy_eV": 5.48, "bare_electron_affinity_eV": 4.94}, "fit": "4 cells of ThOTe(001) on 1 of BaZnO₂(01-12), with [110] along [2-1-10], in 71.3 Å² and 156 atoms; the film is strained by +4.1% and +0.4% in the plane and −3.3% along its normal", "values": {"valence_offset_eV": 2.65, "conduction_offset_eV": -0.79, "work_of_separation_J_per_m2": 1.06, "shortest_distance_across_A": 2.2, "interface_dipole_eV": 2.16, "alignment": "straddling (type I), with the lower conduction edge in ThOTe and the higher valence edge in ThOTe"}, "standard_errors": {}, "definitions": {"valence_offset_eV": "The film's valence edge less the substrate's.", "conduction_offset_eV": "The film's conduction edge less the substrate's.", "work_of_separation_J_per_m2": "The energy to part the interface into two relaxed slabs, with the film still strained.", "shortest_distance_across_A": "The shortest distance between an atom of the substrate and one of the film.", "interface_dipole_eV": "How far joining raises the film's levels against the substrate's, from where a common vacuum level puts them."}, "search": ["the learned potential PET-MAD, with D3's dispersion, relaxed 32 placings, and has a work of separation of 1.08 J/m² for this one", "BaZnO₂ ends, before relaxing and in one cell of its face, in O, O at 0.3 Å, Ba₃Zn₂O at 1.2 Å, ZnO at 1.5 Å (the cut goes through a plane of O₂, and leaves it partly filled, with O)", "ThOTe ends, before relaxing and in one cell of its face, in Te, Th at 1.5 Å, O₂ at 2.8 Å"], "other_endings": [], "bonding": "shortest distance across 2.20 Å (Th–O, the film's atom first); contacts within 1.17 times their covalent radii and 0.7 Å of both atoms' shortest: Th–O 2.8 per nm² at 2.20–2.31 Å, Te–Zn 2.8 per nm² at 2.68–2.87 Å, Te–Ba 5.6 per nm² at 3.31–3.74 Å", "structure": {"cell_A": [[5.863, 0.0, 0.0], [0.0, 12.166, 0.0], [0.0, 0.0, 53.76]], "symbols": "O O Zn O Ba Ba Zn Ba O Zn O O O O Zn O Ba Ba Zn Ba O Zn O O O O Zn O Ba Ba Zn Ba O Zn O O O O Zn O Ba Ba Zn Ba O Zn O O O O Zn O Ba Ba Zn Ba O Zn O O O O Zn O Ba Ba Zn Ba O Zn O O O O Zn O Ba Ba Zn Ba O Zn O O Te Th O O Th Te Te Th O O Th Te Te Th O O Th Te Te Th O O Th Te Te Th O O Th Te Te Th O O Th Te Te Th O O Th Te Te Th O O Th Te Te Th O O Th Te Te Th O O Th Te Te Th O O Th Te Te Th O O Th Te", "substrate_atoms": 84, "positions_from_the_learned_potential_A": [[5.49, 4.65, 6.68], [2.18, 8.6, 7.0], [3.78, 8.88, 7.76], [4.27, 2.1, 7.77], [0.95, 2.71, 7.46], [0.94, 6.5, 7.58], [3.62, 0.43, 7.99], [0.9, 10.53, 7.81], [4.14, 10.84, 7.96], [4.16, 4.15, 7.84], [2.49, 4.56, 8.66], [5.13, 8.23, 8.84], [1.94, 0.64, 9.05], [5.36, 4.19, 9.68], [1.23, 4.69, 10.24], [1.28, 10.14, 10.38], [3.9, 10.46, 10.6], [3.81, 2.37, 10.48], [0.51, 8.39, 10.45], [3.97, 6.27, 10.47], [1.33, 6.69, 10.58], [1.19, 12.14, 10.68], [5.35, 0.36, 11.45], [2.12, 3.97, 11.78], [5.04, 8.65, 11.98], [2.42, 0.03, 12.31], [4.15, 0.46, 13.04], [4.26, 5.89, 13.13], [1.01, 6.25, 13.23], [0.9, 10.25, 13.26], [3.43, 4.17, 13.26], [1.01, 2.09, 13.3], [4.26, 2.44, 13.4], [4.15, 7.88, 13.49], [2.42, 8.31, 14.21], [5.04, 11.86, 14.55], [2.11, 4.41, 14.78], [5.35, 7.96, 15.11], [1.22, 8.39, 15.83], [1.33, 1.66, 15.93], [3.94, 2.01, 16.03], [3.84, 6.01, 16.06], [0.5, 12.1, 16.06], [3.94, 10.02, 16.09], [1.33, 10.37, 16.19], [1.22, 3.64, 16.29], [5.35, 4.07, 17.01], [2.11, 7.62, 17.34], [5.04, 0.17, 17.57], [2.42, 3.72, 17.91], [4.15, 4.15, 18.63], [4.26, 9.59, 18.72], [1.01, 9.94, 18.82], [0.9, 1.78, 18.86], [3.43, 7.86, 18.86], [1.01, 5.78, 18.89], [4.26, 6.14, 18.99], [4.15, 11.57, 19.08], [2.42, 12.0, 19.81], [5.04, 3.38, 20.14], [2.1, 8.08, 20.36], [5.37, 11.62, 20.7], [1.21, 12.06, 21.43], [1.34, 5.32, 21.56], [3.98, 5.73, 21.66], [3.88, 9.64, 21.68], [0.45, 3.64, 21.64], [3.91, 1.55, 21.56], [1.3, 1.92, 21.71], [1.25, 7.3, 21.88], [5.48, 7.7, 22.77], [2.01, 11.46, 23.08], [5.03, 3.84, 23.24], [2.59, 7.38, 23.4], [4.18, 7.86, 24.43], [4.24, 1.21, 24.12], [0.95, 1.58, 24.24], [0.97, 5.49, 24.42], [3.6, 11.62, 24.44], [1.08, 9.4, 24.36], [4.24, 9.87, 24.26], [3.98, 3.08, 24.69], [2.46, 3.6, 25.74], [5.3, 7.04, 25.87], [2.46, 3.75, 47.08], [2.47, 0.7, 45.56], [1.0, 2.22, 44.38], [3.93, 2.23, 44.38], [2.46, 3.74, 43.16], [2.47, 0.7, 41.74], [2.47, 3.74, 39.69], [2.47, 0.7, 38.25], [1.0, 2.22, 37.01], [3.93, 2.22, 37.01], [2.47, 3.74, 35.77], [2.47, 0.7, 34.32], [2.47, 3.74, 32.28], [2.47, 0.8, 30.97], [1.04, 2.23, 29.56], [3.9, 2.23, 29.57], [2.49, 3.66, 28.06], [2.5, 0.34, 26.93], [2.46, 9.83, 47.08], [2.47, 6.79, 45.56], [1.0, 8.31, 44.38], [3.93, 8.31, 44.38], [2.46, 9.82, 43.16], [2.47, 6.78, 41.74], [2.47, 9.83, 39.69], [2.47, 6.79, 38.25], [1.0, 8.31, 37.01], [3.93, 8.31, 37.01], [2.47, 9.83, 35.77], [2.47, 6.78, 34.32], [2.47, 9.83, 32.28], [2.45, 6.66, 30.68], [0.98, 8.26, 29.68], [3.94, 8.25, 29.66], [2.46, 9.84, 28.75], [2.44, 7.12, 26.95], [5.4, 6.79, 47.08], [5.4, 3.74, 45.56], [3.93, 5.27, 44.38], [1.0, 5.27, 44.38], [5.4, 6.78, 43.16], [5.4, 3.74, 41.74], [5.4, 6.79, 39.69], [5.4, 3.74, 38.25], [3.93, 5.27, 37.01], [1.0, 5.27, 37.01], [5.4, 6.78, 35.77], [5.4, 3.74, 34.32], [5.4, 6.79, 32.28], [5.41, 3.84, 30.67], [3.92, 5.22, 29.42], [1.01, 5.22, 29.43], [5.36, 6.89, 28.08], [5.43, 3.51, 26.92], [5.4, 0.7, 47.08], [5.4, 9.83, 45.56], [3.93, 11.35, 44.38], [1.0, 11.35, 44.38], [5.4, 0.7, 43.16], [5.4, 9.83, 41.74], [5.4, 0.7, 39.69], [5.4, 9.83, 38.25], [3.93, 11.35, 37.01], [1.0, 11.35, 37.01], [5.4, 0.7, 35.77], [5.4, 9.83, 34.32], [5.4, 0.7, 32.28], [5.4, 9.74, 30.92], [3.91, 11.41, 29.79], [1.03, 11.42, 29.8], [5.4, 0.67, 28.67], [5.38, 10.02, 27.25]], "relaxed_positions_A": [[5.49, 4.65, 6.68], [2.18, 8.6, 7.0], [3.78, 8.88, 7.76], [4.27, 2.1, 7.77], [0.95, 2.71, 7.46], [0.94, 6.5, 7.58], [3.62, 0.43, 7.99], [0.9, 10.53, 7.81], [4.14, 10.84, 7.96], [4.16, 4.15, 7.84], [2.49, 4.56, 8.66], [5.13, 8.23, 8.84], [1.94, 0.64, 9.05], [5.36, 4.19, 9.68], [1.23, 4.69, 10.24], [1.28, 10.14, 10.38], [3.9, 10.46, 10.6], [3.81, 2.37, 10.48], [0.51, 8.39, 10.45], [3.97, 6.27, 10.47], [1.33, 6.69, 10.58], [1.19, 12.14, 10.68], [5.35, 0.36, 11.45], [2.12, 3.97, 11.78], [5.04, 8.65, 11.98], [2.42, 0.03, 12.31], [4.15, 0.46, 13.04], [4.26, 5.89, 13.13], [1.01, 6.25, 13.23], [0.9, 10.25, 13.26], [3.43, 4.17, 13.26], [1.01, 2.09, 13.3], [4.26, 2.44, 13.4], [4.15, 7.88, 13.49], [2.42, 8.31, 14.21], [5.04, 11.86, 14.55], [2.11, 4.41, 14.78], [5.35, 7.96, 15.11], [1.22, 8.39, 15.83], [1.33, 1.66, 15.93], [3.94, 2.01, 16.03], [3.84, 6.01, 16.06], [0.5, 12.1, 16.06], [3.94, 10.02, 16.09], [1.33, 10.37, 16.19], [1.22, 3.64, 16.29], [5.35, 4.07, 17.01], [2.11, 7.62, 17.34], [5.04, 0.17, 17.57], [2.42, 3.72, 17.91], [4.15, 4.15, 18.63], [4.26, 9.59, 18.72], [1.01, 9.94, 18.82], [0.9, 1.78, 18.86], [3.43, 7.86, 18.86], [1.01, 5.78, 18.89], [4.26, 6.14, 18.99], [4.15, 11.57, 19.08], [2.42, 12.0, 19.81], [5.04, 3.38, 20.14], [2.1, 8.09, 20.35], [5.37, 11.63, 20.69], [1.21, 12.07, 21.44], [1.34, 5.32, 21.53], [3.98, 5.74, 21.67], [3.87, 9.65, 21.68], [0.45, 3.64, 21.65], [3.91, 1.55, 21.58], [1.3, 1.92, 21.72], [1.26, 7.3, 21.87], [5.49, 7.71, 22.76], [2.02, 11.46, 23.07], [5.01, 3.84, 23.23], [2.6, 7.36, 23.39], [4.18, 7.85, 24.45], [4.25, 1.21, 24.11], [0.95, 1.58, 24.26], [0.98, 5.48, 24.41], [3.6, 11.62, 24.44], [1.1, 9.38, 24.34], [4.17, 9.84, 24.23], [4.0, 3.08, 24.73], [2.46, 3.61, 25.78], [5.31, 7.03, 25.88], [2.48, 3.76, 47.14], [2.48, 0.71, 45.62], [1.02, 2.23, 44.44], [3.94, 2.24, 44.44], [2.48, 3.75, 43.22], [2.48, 0.71, 41.79], [2.48, 3.75, 39.75], [2.48, 0.71, 38.3], [1.01, 2.23, 37.06], [3.94, 2.23, 37.07], [2.48, 3.75, 35.83], [2.48, 0.71, 34.38], [2.48, 3.75, 32.34], [2.48, 0.8, 31.01], [1.05, 2.22, 29.59], [3.92, 2.22, 29.6], [2.49, 3.69, 28.09], [2.53, 0.39, 26.94], [2.48, 9.84, 47.14], [2.48, 6.8, 45.62], [1.02, 8.32, 44.44], [3.94, 8.32, 44.44], [2.48, 9.83, 43.22], [2.48, 6.79, 41.79], [2.48, 9.84, 39.75], [2.48, 6.8, 38.3], [1.01, 8.32, 37.06], [3.94, 8.32, 37.07], [2.48, 9.84, 35.83], [2.48, 6.79, 34.38], [2.48, 9.84, 32.34], [2.47, 6.69, 30.75], [1.0, 8.32, 29.71], [3.95, 8.31, 29.68], [2.47, 9.86, 28.72], [2.45, 7.07, 26.96], [5.41, 6.8, 47.14], [5.41, 3.75, 45.62], [3.95, 5.28, 44.44], [1.01, 5.28, 44.44], [5.41, 6.79, 43.22], [5.41, 3.75, 41.79], [5.41, 6.8, 39.75], [5.41, 3.75, 38.3], [3.95, 5.28, 37.06], [1.01, 5.28, 37.07], [5.41, 6.79, 35.83], [5.41, 3.75, 34.38], [5.41, 6.8, 32.34], [5.41, 3.86, 30.74], [3.93, 5.24, 29.48], [1.02, 5.23, 29.5], [5.38, 6.91, 28.07], [5.43, 3.56, 26.94], [5.41, 0.71, 47.14], [5.41, 9.84, 45.62], [3.95, 11.36, 44.44], [1.01, 11.36, 44.44], [5.41, 0.71, 43.22], [5.41, 9.84, 41.79], [5.41, 0.71, 39.75], [5.41, 9.84, 38.3], [3.95, 11.36, 37.06], [1.01, 11.36, 37.07], [5.41, 0.71, 35.83], [5.41, 9.84, 34.38], [5.41, 0.71, 32.34], [5.41, 9.75, 31.0], [3.93, 11.4, 29.79], [1.05, 11.42, 29.8], [5.42, 0.68, 28.68], [5.4, 10.05, 27.18]], "largest_force_eV_per_A": 0.022}, "notes_on_the_results": {"warnings": ["BaZnO₂'s bare levels, and so the dipole, are those of its partly filled plane, and may be far from a real surface's. So may the line-up, where the crystals hardly bond."]}, "run_times": ["structure search with the learned potential PET-MAD and D3 (156 atoms): 273 s on 16 vCPUs (AMD EPYC).", "r²SCAN+rVV10 potentials and edges of a bulk crystal in our DFT code, 2 runs (6 to 12 atoms): 5 to 10 s each on 16 vCPUs (AMD EPYC, Intel Xeon).", "HSE06 band edges of a bulk crystal in our DFT code, 2 runs (6 to 12 atoms): 13 to 14 s each on 16 vCPUs (AMD EPYC).", "r²SCAN+rVV10 relaxation of a slab in our DFT code, 3 runs (72 to 156 atoms): 95 to 990 s each on 16 vCPUs (AMD EPYC).", "r²SCAN+rVV10 single point of a slab in our DFT code, 3 runs (72 to 156 atoms): 45 to 208 s each on 16 vCPUs (AMD EPYC)."]}